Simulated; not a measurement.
{"series": "Reactions of RhCl(CO)2 in the gas: abstraction at Rh–Cl", "what_changes": "the other molecule", "about": "These values are gathered from the members' own records, and the series may have further members that aren't given here. A pair of members is compared in the methods that have both. The methods disagree on it if two put it in opposite orders, each by more than any stated margin, and it's otherwise too close to tell if one is within that margin. Signs are counted likewise. A percentage is null where the mean size is within the margin. Agreement between methods doesn't show that they're right.", "quantities": [{"quantity": "the reaction's enthalpy at 298 K, in kJ/mol", "methods_and_checks": ["Single points in def2-TZVPD in PySCF, on ωB97X-D3(BJ) structures (or in a few cases ωB97X-V's) that the learned potential OrbMol-v2 proposed, with harmonic thermal terms. Each is one reaction of free molecules in the gas, which was listed by rule, and the pair may react faster in another way. Against measurements on small molecules, ωB97M-V missed three of our five marks. Its reaction enthalpies are off by 7 kJ/mol on average (8%) in 27 cases with no transition metal, which passed, and by 20 (24%) in 14 with one, which missed. Its 16 rates of abstraction are off threefold on average, which passed. Its 12 other rates are off twentyfold, and their changes between like cases by 106%, which missed. The worst are its only two of transition metals: Ti(NMe2)4 with NH3 is ten million times too slow, for no known reason, and Fe(CO)4 with H2, which changes spin, 20,000 times too fast. Its 20 activation energies are off by 7 kJ/mol (42%), which missed. In that order CCSD(T), which lacks that Ti case, is off by 6%, 16%, elevenfold, eightfold and 21%. Four more cases have no calculated rate. Nearly all the rates are of silanes and germanes, and none is of Mo, W, Ru, Rh or Ir, nor of an exchange between centres, a silylation, an addition to an oxo or a transfer of O."], "members": [{"member": "RhCl(CO)2 + CH3 → Rh(CO)2 + CH3Cl", "note": "Its own record has doubts.", "ωB97M-V": -3.1, "PW6B95-D3(BJ)": -3.0, "PBE0-D3(BJ)": 12.3, "r²SCAN-D4": 61.7}, {"member": "RhCl(CO)2 + GeH3 → Rh(CO)2 + GeH3Cl", "note": "Its own record has doubts.", "ωB97M-V": -56.2, "PW6B95-D3(BJ)": -57.3, "PBE0-D3(BJ)": -42.0, "r²SCAN-D4": -4.3}, {"member": "RhCl(CO)2 + H → Rh(CO)2 + HCl", "note": "Its own record has doubts.", "ωB97M-V": -79.4, "PW6B95-D3(BJ)": -76.9, "PBE0-D3(BJ)": -59.8, "r²SCAN-D4": -29.4}, {"member": "RhCl(CO)2 + SiCl3 → Rh(CO)2 + SiCl4", "note": "Its own record has doubts.", "ωB97M-V": -112.4, "PW6B95-D3(BJ)": -98.3, "PBE0-D3(BJ)": -83.3, "r²SCAN-D4": -46.4}, {"member": "RhCl(CO)2 + SiH3 → Rh(CO)2 + SiH3Cl", "note": "Its own record has doubts.", "ωB97M-V": -109.8, "PW6B95-D3(BJ)": -102.9, "PBE0-D3(BJ)": -83.9, "r²SCAN-D4": -46.7}], "agreement": {"margin": 4.0, "all methods": {"on_each_member's_sign": {"agree": 4, "disagree": 0, "too_close_to_tell": 1}, "on_each_pair's_order": {"agree": 9, "disagree": 0, "too_close_to_tell": 1}}, "PW6B95-D3(BJ) against ωB97M-V": {"on_each_member's_sign": {"agree": 4, "disagree": 0, "too_close_to_tell": 1}, "on_each_pair's_order": {"agree": 9, "disagree": 0, "too_close_to_tell": 1}, "mean_difference": 4.5, "mean_absolute_difference_as_percent_of_the_mean_size": 6.8, "mean_absolute_difference_in_changes_between_members_as_percent_of_their_mean_size": 13.7}, "PBE0-D3(BJ) against ωB97M-V": {"on_each_member's_sign": {"agree": 4, "disagree": 0, "too_close_to_tell": 1}, "on_each_pair's_order": {"agree": 9, "disagree": 0, "too_close_to_tell": 1}, "mean_difference": 20.8, "mean_absolute_difference_as_percent_of_the_mean_size": 28.9, "mean_absolute_difference_in_changes_between_members_as_percent_of_their_mean_size": 14.8}, "r²SCAN-D4 against ωB97M-V": {"on_each_member's_sign": {"agree": 4, "disagree": 0, "too_close_to_tell": 1}, "on_each_pair's_order": {"agree": 9, "disagree": 0, "too_close_to_tell": 1}, "mean_difference": 59.2, "mean_absolute_difference_as_percent_of_the_mean_size": 82.0, "mean_absolute_difference_in_changes_between_members_as_percent_of_their_mean_size": 16.5}}}, {"quantity": "the enthalpy of the fastest path's highest saddle over the free reactants at 298 K, in kJ/mol", "methods_and_checks": ["Single points in def2-TZVPD in PySCF, on ωB97X-D3(BJ) structures (or in a few cases ωB97X-V's) that the learned potential OrbMol-v2 proposed, with harmonic thermal terms. Each is one reaction of free molecules in the gas, which was listed by rule, and the pair may react faster in another way. Against measurements on small molecules, ωB97M-V missed three of our five marks. Its reaction enthalpies are off by 7 kJ/mol on average (8%) in 27 cases with no transition metal, which passed, and by 20 (24%) in 14 with one, which missed. Its 16 rates of abstraction are off threefold on average, which passed. Its 12 other rates are off twentyfold, and their changes between like cases by 106%, which missed. The worst are its only two of transition metals: Ti(NMe2)4 with NH3 is ten million times too slow, for no known reason, and Fe(CO)4 with H2, which changes spin, 20,000 times too fast. Its 20 activation energies are off by 7 kJ/mol (42%), which missed. In that order CCSD(T), which lacks that Ti case, is off by 6%, 16%, elevenfold, eightfold and 21%. Four more cases have no calculated rate. Nearly all the rates are of silanes and germanes, and none is of Mo, W, Ru, Rh or Ir, nor of an exchange between centres, a silylation, an addition to an oxo or a transfer of O."], "members": [{"member": "RhCl(CO)2 + CH3 → Rh(CO)2 + CH3Cl", "note": "Its own record has doubts.", "ωB97M-V": 29.2, "PW6B95-D3(BJ)": 20.9, "PBE0-D3(BJ)": 23.7, "r²SCAN-D4": 27.6}, {"member": "RhCl(CO)2 + GeH3 → Rh(CO)2 + GeH3Cl", "note": "Its own record has doubts.", "ωB97M-V": -84.8, "PW6B95-D3(BJ)": -91.3, "PBE0-D3(BJ)": -89.0, "r²SCAN-D4": -85.0}, {"member": "RhCl(CO)2 + H → Rh(CO)2 + HCl", "note": "Its own record has doubts.", "ωB97M-V": -115.1, "PW6B95-D3(BJ)": -113.0, "PBE0-D3(BJ)": -110.3, "r²SCAN-D4": -108.3}, {"member": "RhCl(CO)2 + SiCl3 → Rh(CO)2 + SiCl4", "note": "Its own record has doubts.", "ωB97M-V": -155.7, "PW6B95-D3(BJ)": -139.9, "PBE0-D3(BJ)": -131.8, "r²SCAN-D4": -118.8}, {"member": "RhCl(CO)2 + SiH3 → Rh(CO)2 + SiH3Cl", "note": "Its own record has doubts.", "ωB97M-V": -148.0, "PW6B95-D3(BJ)": -145.8, "PBE0-D3(BJ)": -141.1, "r²SCAN-D4": -134.1}], "agreement": {"margin": 4.0, "all methods": {"on_each_member's_sign": {"agree": 5, "disagree": 0}, "on_each_pair's_order": {"agree": 9, "disagree": 1}}, "PW6B95-D3(BJ) against ωB97M-V": {"on_each_member's_sign": {"agree": 5, "disagree": 0}, "on_each_pair's_order": {"agree": 9, "disagree": 1}, "mean_difference": 1.06, "mean_absolute_difference_as_percent_of_the_mean_size": 6.6, "mean_absolute_difference_in_changes_between_members_as_percent_of_their_mean_size": 13.1}, "PBE0-D3(BJ) against ωB97M-V": {"on_each_member's_sign": {"agree": 5, "disagree": 0}, "on_each_pair's_order": {"agree": 9, "disagree": 1}, "mean_difference": 5.18, "mean_absolute_difference_as_percent_of_the_mean_size": 8.5, "mean_absolute_difference_in_changes_between_members_as_percent_of_their_mean_size": 16.1}, "r²SCAN-D4 against ωB97M-V": {"on_each_member's_sign": {"agree": 5, "disagree": 0}, "on_each_pair's_order": {"agree": 9, "disagree": 1}, "mean_difference": 11.2, "mean_absolute_difference_as_percent_of_the_mean_size": 11.1, "mean_absolute_difference_in_changes_between_members_as_percent_of_their_mean_size": 21.0}}}]}